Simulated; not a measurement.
{"series": "Pairs of a vacancy of O with a defect on a site of Mg in rock-salt MgO, at the charge +1", "what_changes": "the partner", "about": "These values are gathered from the members' own records, and the series may have further members that aren't given here. A pair of members is compared in the methods that have both. The methods disagree on it if two put it in opposite orders, each by more than any stated margin, and it's otherwise too close to tell if one is within that margin. Signs are counted likewise. A percentage is null where the mean size is within the margin. Agreement between methods doesn't show that they're right.", "quantities": [{"quantity": "the relaxation volume with the Fermi level tied to the conduction band's edge, in Å³", "methods_and_checks": ["Plane-wave PAW DFT, from supercells' stresses, with each method on its own lattice. Against measurements, and as a share of their mean size, HSE06 missed the volumes of 12 dopants in Si, Ge, GaAs and diamond by 20% on average, the pressure shifts of 16 levels in Si, Ge, GaAs and InP by 19%, and the traceless dipoles of 6 defects in Si and diamond by 26%, with every clear sign right. Most of those levels' shifts are largely the band's own. No other host was checked, and so no oxide or nitride."], "members": [{"member": "B on a site of Mg", "HSE06": 13.8, "DD-r²SCAN": 13.4, "r²SCAN": 13.2}, {"member": "Ga on a site of Mg", "HSE06": 11.5, "DD-r²SCAN": 11.2, "r²SCAN": 11.2}, {"member": "Li on a site of Mg", "HSE06": 13.1, "DD-r²SCAN": 13.0, "r²SCAN": 12.6}, {"member": "Na on a site of Mg", "HSE06": 18.5, "DD-r²SCAN": 18.1, "r²SCAN": 17.9}, {"member": "Sc on a site of Mg", "HSE06": 16.5, "DD-r²SCAN": 16.6, "r²SCAN": 16.2}, {"member": "Ti on a site of Mg", "HSE06": 13.7, "DD-r²SCAN": 13.9, "r²SCAN": 13.3}], "agreement": {"margin": 0.7, "all methods": {"on_each_member's_sign": {"agree": 6, "disagree": 0}, "on_each_pair's_order": {"agree": 12, "disagree": 0, "too_close_to_tell": 3}}, "DD-r²SCAN against HSE06": {"on_each_member's_sign": {"agree": 6, "disagree": 0}, "on_each_pair's_order": {"agree": 12, "disagree": 0, "too_close_to_tell": 3}, "mean_difference": -0.15, "mean_absolute_difference_as_percent_of_the_mean_size": 1.7, "mean_absolute_difference_in_changes_between_members_as_percent_of_their_mean_size": 10.4}, "r²SCAN against HSE06": {"on_each_member's_sign": {"agree": 6, "disagree": 0}, "on_each_pair's_order": {"agree": 12, "disagree": 0, "too_close_to_tell": 3}, "mean_difference": -0.45, "mean_absolute_difference_as_percent_of_the_mean_size": 3.1, "mean_absolute_difference_in_changes_between_members_as_percent_of_their_mean_size": 5.5}}}]}